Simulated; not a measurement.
{"formula": "YSb3O9", "space_group": "P2_1/m", "property": "phonon spectrum", "method": {"name": "harmonic phonons by finite displacements in r²SCAN", "program": "The DFT code for the forces and phonopy 4.13 for the interpolation, with our own scripts for the force constants and sums", "known_error": "In our tests of r²SCAN on insulators without moments, the highest optical frequency at Γ, without any longitudinal shift, was typically 1.3% from the measured one (91 crystals) and the entropy at 298 K 1.2% (62), with nine in ten within about 6 and 4%, but one soft polar mode was 30% too low."}, "notes": ["The force constants are from frozen waves at 8 distinct wavevectors, on a superlattice that is at least 10 Å across.", "The LO–TO splitting is from Born charges and ε∞ found by perturbation theory with r²SCAN.", "The optical frequencies at Γ are without the shift of the longitudinal modes.", "The sums over the modes are given whether or not the crystal survives to each temperature, and leave out anharmonicity and thermal expansion.", "An instability between the calculated wavevectors could be missed, as could a weak one to a uniform strain.", "The Debye temperature is that of a Debye spectrum with the same mean frequency, and can lie far from the usual one, which rests on the sound waves.", "The dispersion's lines are in the reciprocal axes of the conventional cell, and run from Γ up to the wave that doubles the primitive cell. A point with * is interpolated, which is least sure for the lowest branches, and can make a real mode imaginary. At ζ = 0 the longitudinal modes have their shift for that direction.", "Wavevectors q are in the reciprocal axes of the conventional cell.", "The values leave out spin–orbit coupling.", "The remaining notes are on the crystal's structure and ground state.", "The gap in r²SCAN is typically 20 to 30% too narrow, by our tests."], "caution": "The crystal's structure or ground state is in some doubt; see the notes after the results.", "structure": {"cell": {"a": 5.32, "b": 7.409, "c": 8.081, "beta": 93.74}, "sites": [["Y", "2e", 0.0338, 0.25, 0.4347], ["Sb", "2a", 0, 0, 0], ["Sb", "4f", 0.4701, 0.0052, 0.6981], ["O", "2e", 0.1157, 0.25, 0.9844], ["O", "2e", 0.3375, 0.25, 0.6557], ["O", "2e", 0.4099, 0.25, 0.3097], ["O", "4f", 0.1444, 0.5615, 0.7797], ["O", "4f", 0.2632, 0.5408, 0.4719], ["O", "4f", 0.3227, 0.5661, 0.1135]], "relaxed_in": "r²SCAN", "starting_structure": "a guess, made by putting other elements into another crystal's structure, and relaxing or resizing it with learned potentials"}, "values": {"has_imaginary_modes": false, "highest_frequency_cm-1": 908, "optical_frequencies_at_gamma_cm-1": [79, 110, 120, 121, 127, 158, 162, 165, 171, 173, 181, 201, 201, 203, 212, 222, 225, 229, 234, 235, 237, 248, 248, 260, 263, 270, 271, 272, 276, 287, 308, 310, 346, 355, 355, 360, 363, 368, 378, 397, 401, 405, 414, 420, 422, 424, 428, 435, 439, 448, 477, 479, 482, 500, 510, 515, 531, 548, 565, 600, 621, 640, 643, 675, 692, 695, 696, 720, 728, 751, 787, 832, 842, 854, 863], "highest_longitudinal_frequency_at_gamma_cm-1": 908, "frequencies_at_zone_boundary_cm-1": {"q = (0, 0, 1/2)": [53, 68, 85, 94, 116, 119, 128, 128, 142, 148, 151, 159, 174, 177, 184, 194, 203, 211, 224, 233, 234, 235, 241, 244, 250, 257, 265, 268, 275, 276, 280, 287, 303, 306, 311, 334, 356, 357, 362, 364, 369, 382, 397, 403, 411, 414, 422, 424, 430, 435, 437, 447, 455, 469, 477, 494, 507, 518, 524, 552, 564, 571, 610, 623, 644, 665, 682, 683, 690, 712, 721, 728, 756, 769, 843, 851, 862, 885], "q = (0, 1/2, 0)": [64, 64, 77, 77, 133, 133, 150, 150, 160, 160, 178, 178, 186, 186, 195, 195, 209, 209, 216, 216, 222, 222, 230, 230, 236, 236, 251, 251, 260, 260, 286, 286, 309, 309, 341, 341, 351, 351, 365, 365, 378, 378, 408, 408, 411, 411, 414, 414, 434, 434, 443, 443, 466, 466, 490, 490, 498, 498, 527, 527, 574, 574, 600, 600, 657, 657, 668, 668, 697, 697, 734, 734, 807, 807, 838, 838, 862, 862], "q = (1/2, 0, 1/2)": [81, 85, 93, 98, 111, 113, 122, 136, 143, 153, 155, 161, 170, 180, 190, 194, 199, 204, 214, 221, 234, 234, 238, 243, 252, 253, 260, 267, 271, 282, 288, 289, 291, 303, 307, 319, 350, 351, 364, 368, 371, 378, 391, 400, 403, 411, 415, 427, 438, 444, 446, 459, 479, 485, 486, 501, 504, 536, 538, 541, 545, 550, 622, 629, 630, 635, 666, 702, 704, 712, 727, 734, 755, 781, 825, 834, 866, 887], "q = (1/2, 0, 0)": [87, 94, 101, 121, 123, 125, 132, 132, 148, 148, 149, 151, 154, 169, 178, 186, 190, 198, 220, 222, 230, 239, 239, 241, 243, 260, 266, 268, 274, 276, 282, 284, 289, 307, 323, 333, 347, 351, 358, 359, 369, 372, 383, 393, 418, 420, 423, 426, 441, 441, 446, 447, 475, 480, 493, 498, 511, 526, 535, 543, 545, 553, 612, 626, 630, 660, 661, 690, 702, 721, 723, 726, 759, 769, 834, 848, 864, 884], "q = (1/2, 1/2, 1/2)": [94, 94, 115, 115, 123, 123, 140, 140, 156, 156, 169, 169, 180, 180, 187, 187, 204, 204, 220, 220, 225, 225, 229, 229, 246, 246, 260, 260, 272, 272, 296, 296, 299, 299, 318, 318, 346, 346, 361, 361, 376, 376, 398, 398, 410, 410, 428, 428, 443, 443, 455, 455, 464, 464, 491, 491, 519, 519, 529, 529, 569, 569, 610, 610, 652, 652, 664, 664, 693, 693, 738, 738, 780, 780, 830, 830, 879, 879], "q = (0, 1/2, 1/2)": [100, 100, 114, 114, 124, 124, 137, 137, 146, 146, 173, 173, 185, 185, 197, 197, 201, 201, 212, 212, 222, 222, 226, 226, 234, 234, 260, 260, 274, 274, 288, 288, 311, 311, 341, 341, 346, 346, 367, 367, 373, 373, 406, 406, 409, 409, 416, 416, 438, 438, 443, 443, 474, 474, 491, 491, 504, 504, 523, 523, 573, 573, 598, 598, 647, 647, 681, 681, 695, 695, 739, 739, 774, 774, 855, 855, 864, 864], "q = (1/2, 1/2, 0)": [117, 117, 120, 120, 127, 127, 142, 142, 144, 144, 155, 155, 181, 181, 189, 189, 209, 209, 217, 217, 219, 219, 227, 227, 240, 240, 257, 257, 261, 261, 293, 293, 315, 315, 330, 330, 343, 343, 349, 349, 371, 371, 404, 404, 413, 413, 434, 434, 439, 439, 452, 452, 465, 465, 479, 479, 516, 516, 537, 537, 571, 571, 608, 608, 646, 646, 675, 675, 685, 685, 742, 742, 769, 769, 842, 842, 876, 876]}, "dispersion_cm-1": {"(ζ, 0, 0)": {"ζ = 0": [0, 0, 0, 79, 110, 120, 121, 127, 158, 165, 167, 171, 173, 181, 201, 201, 203, 212, 223, 225, 229, 234, 235, 248, 249, 253, 261, 263, 270, 271, 276, 276, 287, 310, 319, 346, 355, 355, 362, 363, 368, 379, 397, 401, 409, 420, 421, 421, 428, 435, 439, 440, 477, 479, 482, 490, 500, 515, 520, 548, 564, 565, 616, 621, 640, 643, 675, 695, 696, 720, 722, 727, 751, 787, 832, 854, 863, 886], "ζ = 1/4*": [53, 67, 92, 99, 112, 118, 123, 131, 137, 152, 161, 167, 170, 175, 181, 188, 206, 215, 215, 224, 230, 230, 236, 247, 249, 260, 264, 268, 270, 273, 279, 282, 289, 302, 327, 335, 351, 354, 360, 361, 369, 373, 393, 398, 417, 420, 421, 424, 430, 435, 443, 445, 477, 481, 488, 496, 504, 516, 519, 552, 557, 559, 619, 622, 627, 652, 674, 691, 700, 721, 722, 727, 753, 778, 834, 855, 859, 885], "ζ = 1/2": [87, 94, 101, 121, 123, 125, 132, 132, 148, 148, 149, 151, 154, 169, 178, 186, 190, 198, 220, 222, 230, 239, 239, 241, 243, 260, 266, 268, 274, 276, 282, 284, 289, 307, 323, 333, 347, 351, 358, 359, 369, 372, 383, 393, 418, 420, 423, 426, 441, 441, 446, 447, 475, 480, 493, 498, 511, 526, 535, 543, 545, 553, 612, 626, 630, 660, 661, 690, 702, 721, 723, 726, 759, 769, 834, 848, 864, 884]}, "(0, ζ, 0)": {"ζ = 0": [0, 0, 0, 81, 111, 120, 121, 127, 158, 162, 165, 171, 180, 181, 201, 201, 203, 212, 222, 225, 229, 234, 237, 244, 248, 249, 260, 263, 270, 272, 276, 287, 291, 308, 310, 346, 355, 360, 363, 368, 379, 390, 397, 401, 405, 414, 421, 424, 426, 435, 439, 448, 464, 477, 479, 482, 500, 510, 531, 548, 551, 565, 600, 621, 640, 643, 675, 692, 695, 705, 720, 740, 787, 821, 836, 842, 854, 863], "ζ = 1/4*": [34, 39, 82, 86, 108, 127, 132, 141, 160, 163, 164, 174, 176, 183, 198, 201, 210, 214, 218, 223, 223, 226, 230, 232, 246, 250, 252, 255, 267, 271, 281, 285, 301, 311, 320, 349, 352, 357, 359, 372, 373, 387, 399, 405, 408, 413, 419, 419, 430, 436, 440, 442, 470, 473, 475, 490, 498, 508, 526, 537, 562, 572, 596, 615, 647, 648, 670, 687, 691, 703, 726, 738, 793, 818, 836, 841, 857, 863], "ζ = 1/2": [64, 64, 77, 77, 133, 133, 150, 150, 160, 160, 178, 178, 186, 186, 195, 195, 209, 209, 216, 216, 222, 222, 230, 230, 236, 236, 251, 251, 260, 260, 286, 286, 309, 309, 341, 341, 351, 351, 365, 365, 378, 378, 408, 408, 411, 411, 414, 414, 434, 434, 443, 443, 466, 466, 490, 490, 498, 498, 527, 527, 574, 574, 600, 600, 657, 657, 668, 668, 697, 697, 734, 734, 807, 807, 838, 838, 862, 862]}, "(0, 0, ζ)": {"ζ = 0": [0, 0, 0, 79, 110, 120, 121, 127, 159, 163, 165, 171, 173, 181, 201, 201, 203, 212, 225, 229, 234, 235, 237, 248, 249, 251, 263, 267, 270, 271, 276, 287, 290, 310, 316, 348, 355, 355, 363, 364, 368, 379, 397, 401, 406, 414, 420, 421, 428, 435, 439, 446, 459, 477, 479, 483, 500, 515, 525, 548, 565, 573, 621, 640, 643, 644, 675, 695, 696, 702, 720, 727, 751, 787, 832, 854, 863, 884], "ζ = 1/4*": [31, 46, 66, 82, 112, 118, 127, 128, 136, 159, 166, 172, 175, 180, 186, 198, 201, 211, 229, 229, 233, 235, 240, 243, 249, 255, 266, 270, 271, 273, 278, 286, 295, 309, 315, 340, 355, 356, 362, 365, 368, 381, 398, 400, 410, 413, 422, 423, 429, 434, 437, 447, 457, 474, 477, 490, 503, 516, 525, 550, 567, 569, 620, 622, 644, 659, 678, 687, 694, 708, 720, 728, 752, 778, 838, 853, 862, 885], "ζ = 1/2": [53, 68, 85, 94, 116, 119, 128, 128, 142, 148, 151, 159, 174, 177, 184, 194, 203, 211, 224, 233, 234, 235, 241, 244, 250, 257, 265, 268, 275, 276, 280, 287, 303, 306, 311, 334, 356, 357, 362, 364, 369, 382, 397, 403, 411, 414, 422, 424, 430, 435, 437, 447, 455, 469, 477, 494, 507, 518, 524, 552, 564, 571, 610, 623, 644, 665, 682, 683, 690, 712, 721, 728, 756, 769, 843, 851, 862, 885]}}, "density_of_states": {"bin_width_cm-1": 50, "percent_of_modes": [0, 3, 8, 10, 11, 9, 6, 8, 11, 6, 5, 3, 4, 5, 3, 2, 2, 3, 0]}, "mean_frequency_cm-1": 393, "mean_frequency_by_element_cm-1": {"Y": 186, "Sb": 242, "O": 466}, "debye_temperature_of_the_mean_frequency_K": 754, "widest_gap_cm-1": 12, "branch_groups": [{"branches": 62, "range_cm-1": [0, 582], "kinetic_energy_percent": {"O": 62, "Sb": 28}}, {"branches": 16, "range_cm-1": [594, 908], "kinetic_energy_percent": {"O": 95}}], "zero_point_energy_meV_per_atom": 73.1, "vibrational_free_energy_meV_per_atom": {"50 K": 73, "100 K": 72, "200 K": 65, "298 K": 50, "600 K": -28, "1000 K": -186}, "vibrational_entropy_J_per_K_mol_atoms": {"50 K": 0.7, "100 K": 3.5, "200 K": 10.7, "298 K": 17.2, "600 K": 31.7, "1000 K": 43.8}, "isochoric_heat_capacity_J_per_K_mol_atoms": {"50 K": 2.0, "100 K": 6.7, "200 K": 14.1, "298 K": 18.3, "600 K": 22.8, "1000 K": 24.1}, "isochoric_specific_heat_at_298_K_J_per_g_K": 0.397, "mean_on_site_force_constant_N_per_m": {"Y": 216, "Sb": 576, "O": 243}, "rms_displacement_along_one_axis_at_298_K_Å": {"Y": 0.063, "Sb": 0.052, "O": 0.075}, "rms_displacement_along_one_axis_at_0_K_Å": {"Y": 0.034, "Sb": 0.028, "O": 0.054}, "rms_displacement_by_axis_at_298_K_Å": {"Y": {"a": 0.057, "b": 0.06, "c": 0.071}, "Sb": {"a": 0.053, "b": 0.051, "c": 0.053}, "O": {"a": 0.074, "b": 0.073, "c": 0.079}}}, "ground_state": {"method": "r²SCAN", "program": "dft", "energy_above_hull_meV_per_atom": 0, "magnetic_order": "none"}, "notes_on_the_results": {"notes": ["The zone's boundary is listed only where a wave doubles the cell. The softest mode there has 61% of its kinetic energy on Sb, 20% on Y and 19% on O, and moves the atoms mostly along b.", "The remaining notes are on the crystal's structure and ground state.", "Learned potentials relaxed some other structures of this formula and put them higher, and DFT didn't calculate them, so one may still be lower."]}, "run_times": {"this_property": ["r²SCAN single point, 196 runs: from 9 s (26 atoms, 96 k-points) to 99 s (52 atoms, 48 k-points) on 16 vCPUs, summing to 2.2 h.", "r²SCAN DFPT permittivity and Born charges with their ground state (26 atoms, 54 k-points, further k-points of its own for the field's response): 43 s on 16 vCPUs (Intel Xeon).", "phonopy, phonon spectrum and thermal properties from given force constants (26 atoms): 6 s on 4 vCPUs (AMD EPYC).", "phonopy, phonon density of states from given force constants (26 atoms): 3 s on 4 vCPUs (AMD EPYC).", "phonopy, phonon dispersion from given force constants (26 atoms): 1 s on 4 vCPUs (AMD EPYC).", "Together these used 35 vCPU-hours."]}}